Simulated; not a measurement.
{"series": "Adsorption of the β-diketones on Si₀.₅Ge₀.₅(100)-(2×1), with one H on each dimer atom", "what_changes": "the end groups", "about": "These values are gathered from the members' own records, and the series may have further members that aren't given here. A pair of members is compared in the methods that have both. The methods disagree on it if two put it in opposite orders, each by more than any stated margin, and it's otherwise too close to tell if one is within that margin. Signs are counted likewise. A percentage is null where the mean size is within the margin. Agreement between methods doesn't show that they're right.", "quantities": [{"quantity": "adsorption energy, in eV", "methods_and_checks": ["Plane-wave PAW DFT, with one adsorbate in a periodic slab's cell. A learned potential proposed the poses, r²SCAN+rVV10 relaxed the best, and the other functionals took its lowest structure, which they relaxed again on metals and left as it was elsewhere, so another form may be lower in them. Each value is for the lowest structure found in which the adsorbate stays whole, counted from the clean slab and the free adsorbate, and is negative for binding. A member that reacted in every start, or in effect in its lowest structure, is missing. Reactions weren't searched for and no barrier was calculated, so a member with no remark on a lower product may be only metastable too. Members can also differ in their cell, as each one's coverage shows, and unlike surfaces in their slab's thickness and in how fully they're ended."], "members": [{"member": "Hacac", "note": "0.8 per nm²; no bond to the surface; the search also met a lower product of a reaction, at -1.17 eV in r²SCAN+rVV10; its class is unchecked against measurements", "r²SCAN+rVV10": -0.43, "rev-vdW-DF2": -0.37, "RPBE-D3": -0.33, "HSE06-D3": -0.48, "ωB97M-V": -0.57}, {"member": "Htfac", "note": "0.8 per nm²; no bond to the surface; the search also met a lower product of a reaction, at -1.24 eV in r²SCAN+rVV10; its class is unchecked against measurements", "r²SCAN+rVV10": -0.4, "rev-vdW-DF2": -0.34, "RPBE-D3": -0.29, "HSE06-D3": -0.43, "ωB97M-V": -0.53}, {"member": "Hhfac", "note": "0.8 per nm²; no bond to the surface; the search also met a lower product of a reaction, at -1.69 eV in r²SCAN+rVV10; its class is unchecked against measurements", "r²SCAN+rVV10": -0.4, "rev-vdW-DF2": -0.34, "RPBE-D3": -0.28, "HSE06-D3": -0.39, "ωB97M-V": -0.45}, {"member": "Hthd", "note": "0.4 per nm²; no bond to the surface; the search also met a lower product of a reaction, at -1.36 eV in r²SCAN+rVV10; its class is unchecked against measurements", "r²SCAN+rVV10": -0.52, "rev-vdW-DF2": -0.49, "RPBE-D3": -0.48, "HSE06-D3": -0.64, "ωB97M-V": -0.64}], "agreement": {"margin": 0.05, "all methods": {"on_each_member's_sign": {"agree": 4, "disagree": 0}, "on_each_pair's_order": {"agree": 3, "disagree": 0, "too_close_to_tell": 3}}, "rev-vdW-DF2 against r²SCAN+rVV10": {"on_each_member's_sign": {"agree": 4, "disagree": 0}, "on_each_pair's_order": {"agree": 3, "disagree": 0, "too_close_to_tell": 3}, "mean_difference": 0.0525, "mean_absolute_difference_as_percent_of_the_mean_size": 12.0, "mean_absolute_difference_in_changes_between_members_as_percent_of_their_mean_size": 23.1}, "RPBE-D3 against r²SCAN+rVV10": {"on_each_member's_sign": {"agree": 4, "disagree": 0}, "on_each_pair's_order": {"agree": 3, "disagree": 0, "too_close_to_tell": 3}, "mean_difference": 0.0925, "mean_absolute_difference_as_percent_of_the_mean_size": 21.1, "mean_absolute_difference_in_changes_between_members_as_percent_of_their_mean_size": 64.1}, "HSE06-D3 against r²SCAN+rVV10": {"on_each_member's_sign": {"agree": 4, "disagree": 0}, "on_each_pair's_order": {"agree": 3, "disagree": 0, "too_close_to_tell": 3}, "mean_difference": -0.0475, "mean_absolute_difference_as_percent_of_the_mean_size": 12.0, "mean_absolute_difference_in_changes_between_members_as_percent_of_their_mean_size": 105.1}, "ωB97M-V against r²SCAN+rVV10": {"on_each_member's_sign": {"agree": 4, "disagree": 0}, "on_each_pair's_order": {"agree": 3, "disagree": 0, "too_close_to_tell": 3}, "mean_difference": -0.11, "mean_absolute_difference_as_percent_of_the_mean_size": 25.1, "mean_absolute_difference_in_changes_between_members_as_percent_of_their_mean_size": 71.8}}}]}